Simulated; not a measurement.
{"series": "Adsorption of the fluoromethanes on α-cristobalite SiO₂(101) with 2.4 OSiMe₃ and 2.4 OH per nm²", "what_changes": "the number of F", "about": "These values are gathered from the members' own records, and the series may have further members that aren't given here. A pair of members is compared in the methods that have both. The methods disagree on it if two put it in opposite orders, each by more than any stated margin, and it's otherwise too close to tell if one is within that margin. Signs are counted likewise. A percentage is null where the mean size is within the margin. Agreement between methods doesn't show that they're right.", "quantities": [{"quantity": "adsorption energy, in eV", "methods_and_checks": ["Plane-wave PAW DFT, with one adsorbate in a periodic slab's cell. A learned potential proposed the poses, r²SCAN+rVV10 relaxed the best, and the other functionals took its lowest structure, which they relaxed again on metals and left as it was elsewhere, so another form may be lower in them. Each value is for the lowest structure found in which the adsorbate stays whole, counted from the clean slab and the free adsorbate, and is negative for binding. A member that reacted in every start, or in effect in its lowest structure, is missing. Reactions weren't searched for and no barrier was calculated, so a member with no remark on a lower product may be only metastable too. Members can also differ in their cell, as each one's coverage shows, and unlike surfaces in their slab's thickness and in how fully they're ended."], "members": [{"member": "CH4", "note": "0.6 per nm²; no bond to the surface, reaching below the outermost atoms; its class is unchecked against measurements", "r²SCAN+rVV10": -0.22, "rev-vdW-DF2": -0.19, "RPBE-D3": -0.22, "HSE06-D3": -0.23, "ωB97M-V": -0.24}, {"member": "CH3F", "note": "0.6 per nm²; hydrogen-bonded, reaching below the outermost atoms; its class is unchecked against measurements", "r²SCAN+rVV10": -0.43, "rev-vdW-DF2": -0.37, "RPBE-D3": -0.32, "HSE06-D3": -0.37, "ωB97M-V": -0.42}, {"member": "CH2F2", "note": "0.6 per nm²; hydrogen-bonded, reaching below the outermost atoms; its class is unchecked against measurements", "r²SCAN+rVV10": -0.46, "rev-vdW-DF2": -0.39, "RPBE-D3": -0.33, "HSE06-D3": -0.39, "ωB97M-V": -0.46}, {"member": "CHF3", "note": "0.6 per nm²; no bond to the surface, reaching below the outermost atoms; its class is unchecked against measurements", "r²SCAN+rVV10": -0.41, "rev-vdW-DF2": -0.28, "RPBE-D3": -0.22, "HSE06-D3": -0.26, "ωB97M-V": -0.39}, {"member": "CF4", "note": "0.6 per nm²; no bond to the surface, reaching below the outermost atoms; its class is unchecked against measurements", "r²SCAN+rVV10": -0.31, "rev-vdW-DF2": -0.2, "RPBE-D3": -0.11, "HSE06-D3": -0.17, "ωB97M-V": -0.29}], "agreement": {"margin": 0.05, "all methods": {"on_each_member's_sign": {"agree": 5, "disagree": 0}, "on_each_pair's_order": {"agree": 5, "disagree": 1, "too_close_to_tell": 4}}, "rev-vdW-DF2 against r²SCAN+rVV10": {"on_each_member's_sign": {"agree": 5, "disagree": 0}, "on_each_pair's_order": {"agree": 6, "disagree": 0, "too_close_to_tell": 4}, "mean_difference": 0.08, "mean_absolute_difference_as_percent_of_the_mean_size": 21.9, "mean_absolute_difference_in_changes_between_members_as_percent_of_their_mean_size": 41.7}, "RPBE-D3 against r²SCAN+rVV10": {"on_each_member's_sign": {"agree": 5, "disagree": 0}, "on_each_pair's_order": {"agree": 5, "disagree": 1, "too_close_to_tell": 4}, "mean_difference": 0.126, "mean_absolute_difference_as_percent_of_the_mean_size": 34.4, "mean_absolute_difference_in_changes_between_members_as_percent_of_their_mean_size": 80.0}, "HSE06-D3 against r²SCAN+rVV10": {"on_each_member's_sign": {"agree": 5, "disagree": 0}, "on_each_pair's_order": {"agree": 5, "disagree": 1, "too_close_to_tell": 4}, "mean_difference": 0.082, "mean_absolute_difference_as_percent_of_the_mean_size": 23.5, "mean_absolute_difference_in_changes_between_members_as_percent_of_their_mean_size": 66.7}, "ωB97M-V against r²SCAN+rVV10": {"on_each_member's_sign": {"agree": 5, "disagree": 0}, "on_each_pair's_order": {"agree": 6, "disagree": 0, "too_close_to_tell": 4}, "mean_difference": 0.006, "mean_absolute_difference_as_percent_of_the_mean_size": 3.8, "mean_absolute_difference_in_changes_between_members_as_percent_of_their_mean_size": 16.7}}}]}